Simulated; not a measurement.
{"formula": "Ba5IrBi2", "space_group": "Pnma", "property": "Bader charges", "method": {"name": "r²SCAN+rVV10, with Bader's analysis of the density", "program": "our DFT code", "known_error": "In our tests on over 100 crystals, our DFT code's and VASP's mean charges of an element differed by 0.01 e in the median, and by about 0.3 e at most, in perchlorates, where our DFT code's match a calculation with all the electrons."}, "notes": ["Sites are numbered by element in the order of the structure's list, and are given only where an element's atoms differ by 0.05 e or more.", "A Bader charge is not an oxidation state: in a salt it's usually smaller, and in an alloy it also counts how the atoms share the space.", "Our own script averages the atoms' charges, and gives any maximum of the density on a bond between two like atoms of a non-metal or metalloid to those atoms.", "Electrons between the atoms, as in an electride, count as an atom's unless the density has a maximum there.", "The values leave out spin–orbit coupling."], "values": {"mean_charges_e": {"Ba": 1.12, "Ir": -1.98, "Bi": -1.8}, "charges_of_unlike_sites_e": {"Ba1": 1.12, "Ba2": 1.15, "Ba3": 1.16, "Ba4": 1.08}, "mean_basin_volumes_Å3": {"Ba": 31.8, "Ir": 43.2, "Bi": 56.0}}, "structure": {"cell": {"a": 13.774, "b": 10.21, "c": 8.932}, "sites": [["Ba", "4c", 0.0027, 0.25, 0.0425], ["Ba", "4c", 0.1928, 0.25, 0.6246], ["Ba", "4c", 0.3015, 0.25, 0.1424], ["Ba", "8d", 0.0713, 0.5126, 0.3163], ["Ir", "4c", 0.0126, 0.25, 0.4405], ["Bi", "8d", 0.1702, 0.0053, 0.9244]], "relaxed_in": "r²SCAN+rVV10", "starting_structure": "a guess, made by putting other elements into another crystal's structure, and relaxing or resizing it with learned potentials"}, "ground_state": {"method": "r²SCAN+rVV10", "program": "our DFT code", "energy_above_hull_meV_per_atom": 0, "magnetic_order": "none"}, "run_times": {"this_property": ["Our DFT code, r²SCAN+rVV10 single point with Bader charges (32 atoms, 72 k-points): 1.7 min on 16 vCPUs (Intel Xeon)."]}}